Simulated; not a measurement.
{"formula": "Fr2ReCl6", "space_group": "Fm-3m", "property": "a calculation that gave no result", "of": {"calculation": "magnetocrystalline anisotropy", "settings": {"functional": "r2SCAN", "self-consistent": false}}, "method": {"name": "magnetocrystalline anisotropy, for the crystal as relaxed in r²SCAN+rVV10", "program": "dft"}, "notes": ["The remaining notes are on the crystal's structure and ground state.", "Nearly all the compounds of Fr from which the hull is built are copies of like elements' compounds, so a missing competing phase is likelier than usual.", "Without a U, the gap in r²SCAN+rVV10 of a compound with moments on an open d shell can be several times too narrow.", "With spin–orbit coupling a gap in r²SCAN+rVV10 is usually too narrow, so it needn't be nearer the real one than the gap without.", "The magnetic orders were compared without spin–orbit coupling, which is strong on Re, and can change which is lowest.", "r²SCAN+rVV10 can choose the wrong magnetic order, or give one to a crystal that really has none."], "structure": {"cell": {"a": 10.328}, "sites": [["Fr", "8c", 0.25, 0.25, 0.25], ["Re", "4a", 0, 0, 0], ["Cl", "24e", 0.2295, 0, 0]], "relaxed_in": "r²SCAN+rVV10", "starting_structure": "a guess, made by putting other elements into another crystal's structure, with its cell estimated from like compounds, by learned potentials and a fit to DFT's volumes"}, "ground_state": {"method": "r²SCAN+rVV10", "program": "dft", "energy_above_hull_meV_per_atom": 0, "magnetic_order": "antiferromagnetic"}, "notes_on_the_results": {"notes": ["The anisotropy is not settled, since the spins' response to spin–orbit coupling could not be solved in second variation. Self-consistent runs, which don't need that response, weren't made."]}, "run_times": {"this_calculation": ["r²SCAN single point with force-theorem magnetic anisotropy, stopped by an error (18 atoms, 32 k-points, spin-polarised): 34 s on 16 vCPUs (AMD EPYC).", "r²SCAN single point (18 atoms, 32 k-points, spin-polarised): 18 s on 4 vCPUs (AMD EPYC).", "pymatgen, Ewald sums of magnetic dipoles: 1 s on 4 vCPUs (AMD EPYC).", "Together these used 10 vCPU-minutes."]}}